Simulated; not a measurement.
{"title": "Ordered monolayers of R–OH (R = octyl) on bare Ni(111)", "method": "Plane-wave PAW DFT in VASP 6.6.1, at 0 K with no vibrations. rev-vdW-DF2 relaxed the structures, and r²SCAN+rVV10, optB88-vdW and BEEF-vdW are single points on those. The three vdW-DFs use VASP's recommended PAW datasets at 500 eV, and r²SCAN+rVV10 harder ones at 600 eV. The single points have real-space projectors, a dipole correction and on a metal a finer mesh of k-points than the relaxations. Smearing is Gaussian, of 0.15 eV on a metal and otherwise 0.03, and energies are extrapolated to none. At each density, rigid molecules with extended chains were packed from random starts, the learned potential PET-MAD-S with D3 relaxed and varied the best of those, and DFT relaxed the lowest few. The free molecule is the lowest of up to four conformers, with its chain extended. The face is a ferromagnet, with collinear spins.", "known_errors": "This kind of calculation missed our marks against measured monolayers, each of which was compared at its measured density, or else at the one with the lowest energy per molecule. For 33 layers the change of work function was off by 0.5 to 0.6 eV (69 to 87%, by the functional), mostly too negative, which is about as poor as guessing one value. Only 8 of those were measured from a clean face, and there rev-vdW-DF2 was off by 0.4 eV (56%). The tilts of 22 were off by 23° (109%), mostly too large. The thicknesses of 13 were off by 18%, and the densities of 18 by 19%, both mostly too small. The energies are unchecked. A second, harder search of 55 random layers found a packing over 0.1 eV lower for 3 of them, by up to 0.3 eV (16%). It moved their changes of work function, which depend strongly on the packing, by about 0.14 eV (12%) on average, and by up to 1.6 eV. Finer k-points moved 16 layers' energies by at most 0.02 eV (0.3% on average). The layer is a perfect crystal with at most three molecules in its cell, on a flat face. So small a cell can space the heads unevenly, which overstates a layer's crowding. A real layer has disordered chains, domains and pinholes, and may rebuild the face, as thiolates do on Cu, Ag and Au by binding adatoms. The search started from the stated form of the head, with acidic protons free to move, so another form may be lower. No barrier to forming the layer, or to its falling apart, was calculated. The energies leave out the entropy that a gas loses on binding, and any solvent, so they don't by themselves say which density forms. ", "face": {"name": "bare Ni(111)", "made": "The slab was cut from the bulk crystal, with 4 atomic layers. The lowest 2 are held at the bulk's places. It keeps the lattice constants of r²SCAN+rVV10, and was relaxed again in each layer's own cell."}, "molecule": {"formula": "C₈H₁₈O", "smiles": "OCCCCCCCC", "R": "octyl"}, "equation": "R–OH → RO* + ½ H₂", "notation": "* marks what is on the face, and a negative energy is downhill from the clean face and the gas. A tilt is from the face's normal, and the thickness runs from the clean face's highest atom to each molecule's highest, both other than H, and is averaged over the cell's molecules. The change of work function is that of the vacuum level over the face, against that under the slab. The change of moment is the whole cell's spin less the clean slab's, and is uncertain by about 0.2 μB, a third of a thiolate's.", "layers": [{"molecules_per_nm²": 5.5, "area_per_molecule_Å²": 18.2, "molecules_in_the_cell": 2, "k_points": "5×10, and 4×7 in r²SCAN+rVV10", "energy_of_the_equation_per_molecule_eV": {"rev-vdW-DF2": -1.02, "r²SCAN+rVV10": -1.4, "optB88-vdW": -1.35, "BEEF-vdW": -0.52}, "energy_per_area_in_rev-vdW-DF2_eV_per_nm²": -5.6, "change_of_work_function_eV": {"rev-vdW-DF2": -2.22, "r²SCAN+rVV10": -1.92, "optB88-vdW": -2.17, "BEEF-vdW": -2.03}, "change_of_moment_per_molecule_μB": {"rev-vdW-DF2": 0.1, "r²SCAN+rVV10": -0.1, "optB88-vdW": 0.1, "BEEF-vdW": 0.1}, "work_function_of_the_clean_slab_eV": {"rev-vdW-DF2": 5.38, "r²SCAN+rVV10": 5.02, "optB88-vdW": 5.39, "BEEF-vdW": 5.28}, "tilt_of_each_tail_degrees": [19, 24], "thickness_Å": 10.9, "gauche_bonds_within_the_cell's_tails": 0, "each_molecule's_bonds_to_the_face_Å": ["O–Ni 1.95, O–Ni 1.97, O–Ni 2.03", "O–Ni 1.96, O–Ni 1.99, O–Ni 1.99"], "packings_relaxed_with_the_potential": 80, "DFT's_other_packings_above_it_eV_per_molecule": [0.0, 0.11]}, {"molecules_per_nm²": 4.81, "area_per_molecule_Å²": 20.8, "molecules_in_the_cell": 1, "k_points": "8×10, and 6×7 in r²SCAN+rVV10", "energy_of_the_equation_per_molecule_eV": {"rev-vdW-DF2": -1.17, "r²SCAN+rVV10": -1.54, "optB88-vdW": -1.49, "BEEF-vdW": -0.74}, "energy_per_area_in_rev-vdW-DF2_eV_per_nm²": -5.6, "change_of_work_function_eV": {"rev-vdW-DF2": -2.17, "r²SCAN+rVV10": -1.86, "optB88-vdW": -2.11, "BEEF-vdW": -1.99}, "change_of_moment_per_molecule_μB": {"rev-vdW-DF2": 0.2, "r²SCAN+rVV10": -0.4, "optB88-vdW": 0.2, "BEEF-vdW": 0.2}, "work_function_of_the_clean_slab_eV": {"rev-vdW-DF2": 5.36, "r²SCAN+rVV10": 5.0, "optB88-vdW": 5.38, "BEEF-vdW": 5.27}, "tilt_of_each_tail_degrees": [32], "thickness_Å": 10.1, "gauche_bonds_within_the_cell's_tails": 0, "each_molecule's_bonds_to_the_face_Å": ["O–Ni 1.96, O–Ni 1.96, O–Ni 1.97"], "packings_relaxed_with_the_potential": 56, "DFT's_other_packings_above_it_eV_per_molecule": [0.02, 0.11]}, {"molecules_per_nm²": 3.85, "area_per_molecule_Å²": 26.0, "molecules_in_the_cell": 1, "k_points": "7×10, and 5×8 in r²SCAN+rVV10", "energy_of_the_equation_per_molecule_eV": {"rev-vdW-DF2": -1.21, "r²SCAN+rVV10": -1.55, "optB88-vdW": -1.5, "BEEF-vdW": -0.75}, "energy_per_area_in_rev-vdW-DF2_eV_per_nm²": -4.6, "change_of_work_function_eV": {"rev-vdW-DF2": -1.93, "r²SCAN+rVV10": -1.67, "optB88-vdW": -1.89, "BEEF-vdW": -1.77}, "change_of_moment_per_molecule_μB": {"rev-vdW-DF2": 0.1, "r²SCAN+rVV10": -0.2, "optB88-vdW": 0.1, "BEEF-vdW": 0.1}, "work_function_of_the_clean_slab_eV": {"rev-vdW-DF2": 5.37, "r²SCAN+rVV10": 5.03, "optB88-vdW": 5.39, "BEEF-vdW": 5.28}, "tilt_of_each_tail_degrees": [48], "thickness_Å": 8.4, "gauche_bonds_within_the_cell's_tails": 0, "each_molecule's_bonds_to_the_face_Å": ["O–Ni 1.95, O–Ni 1.96, O–Ni 1.97"], "packings_relaxed_with_the_potential": 55, "DFT's_other_packings_above_it_eV_per_molecule": [0.05, 0.35]}], "between_the_densities": {"molecules_per_nm²_with_the_lowest_energy_per_molecule": {"rev-vdW-DF2": 3.85, "r²SCAN+rVV10": 3.85, "optB88-vdW": 3.85, "BEEF-vdW": 3.85}, "one_density_is_within_0.05_eV_of_the_lowest_in_every_method": true, "energy_of_each_added_molecule_eV": {"from 3.85 to 4.81 per nm²": {"rev-vdW-DF2": -1.0, "r²SCAN+rVV10": -1.5, "optB88-vdW": -1.4, "BEEF-vdW": -0.7}, "from 4.81 to 5.50 per nm²": {"rev-vdW-DF2": 0.0, "r²SCAN+rVV10": -0.4, "optB88-vdW": -0.3, "BEEF-vdW": 1.0}}, "note": "An added molecule's energy is a small difference between two layers, which magnifies their errors several times."}, "structure_of_one_layer": {"molecules_per_nm²": 4.81, "cell_Å": [[-4.901, 0.0, 0.0], [0.0, -4.244, 0.0], [0.0, 0.0, 36.0]], "atoms_Å": ["Ni -2.45 -2.83 1.00 held", "Ni -1.23 -3.54 3.00 held", "Ni -4.90 0.01 5.00", "Ni -3.67 -0.71 6.97", "Ni 0.00 -2.83 1.00 held", "Ni -3.68 -3.54 3.00 held", "Ni -2.45 0.00 5.00", "Ni -1.22 -0.70 7.03", "Ni -1.23 -0.71 1.00 held", "Ni 0.00 -1.41 3.00 held", "Ni -3.68 -2.14 5.06", "Ni -2.49 -2.81 7.09", "Ni -3.68 -0.71 1.00 held", "Ni -2.45 -1.41 3.00 held", "Ni -1.22 -2.11 5.05", "Ni -4.86 -2.80 7.10", "O -1.24 -3.55 8.40", "C -1.39 -3.71 9.82", "C -0.09 -4.15 10.48", "C -0.32 -4.56 11.94", "C 0.95 -4.96 12.68", "C 0.66 -5.45 14.10", "C 1.91 -5.84 14.90", "C 1.58 -6.36 16.30", "C 2.81 -6.77 17.10", "H -1.73 -2.74 10.24", "H -2.18 -4.45 9.99", "H 0.66 -3.34 10.40", "H 0.31 -5.01 9.90", "H -1.04 -5.39 11.97", "H -0.81 -3.72 12.48", "H 1.47 -5.76 12.12", "H 1.65 -4.11 12.71", "H 0.12 -4.66 14.65", "H -0.03 -6.31 14.06", "H 2.47 -6.62 14.34", "H 2.59 -4.97 14.97", "H 1.03 -5.58 16.85", "H 0.89 -7.22 16.21", "H 3.38 -7.55 16.57", "H 3.49 -5.92 17.26", "H 2.54 -7.17 18.09"]}, "run_times": ["rev-vdW-DF2 relaxation of a molecule in VASP, with the learned potential PET-MAD-S choosing the steps, 2 runs (27 atoms): 233 to 370 s each on 32 vCPUs (AMD EPYC).", "single points of a molecule in VASP, in rev-vdW-DF2, optB88-vdW, BEEF-vdW (27 atoms): 374 s on 32 vCPUs (AMD EPYC).", "single points of a molecule in VASP, in r²SCAN+rVV10 (27 atoms): 314 s on 32 vCPUs (Intel Xeon).", "rev-vdW-DF2 relaxation of a molecule in VASP, with the learned potential PET-MAD-S choosing the steps (2 atoms): 160 s on 8 vCPUs (AMD EPYC).", "single points of a molecule in VASP, in rev-vdW-DF2, optB88-vdW, BEEF-vdW (2 atoms): 206 s on 8 vCPUs (AMD EPYC).", "single points of a molecule in VASP, in r²SCAN+rVV10 (2 atoms): 183 s on 8 vCPUs (AMD EPYC).", "search over packings with the learned potential PET-MAD-S and D3 (80 atoms): 450 s on 32 vCPUs (AMD EPYC).", "rev-vdW-DF2 relaxation in VASP, with the learned potential PET-MAD-S choosing the steps, 3 runs (80 atoms): 8,691 to 24,421 s each on 32 vCPUs (AMD EPYC).", "rev-vdW-DF2 relaxation in VASP, with the learned potential PET-MAD-S choosing the steps, 13 runs (16 to 46 atoms): 904 to 14,392 s each on 16 vCPUs (AMD EPYC, Intel Xeon).", "single points in VASP, in rev-vdW-DF2, optB88-vdW, BEEF-vdW, with spin, 8 runs (16 to 80 atoms): 1,719 to 6,997 s each on 32 vCPUs (AMD EPYC, Intel Xeon).", "single points in VASP, in r²SCAN+rVV10, with spin, 6 runs (16 to 80 atoms): 4,373 to 17,779 s each on 32 vCPUs (AMD EPYC, Intel Xeon).", "search over packings with the learned potential PET-MAD-S and D3, 2 runs (42 to 46 atoms): 152 to 187 s each on 16 vCPUs (Intel Xeon)."]}